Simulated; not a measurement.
{"model": "It's a periodic stack at 0 K, which starts as one domain with abrupt, coherent interfaces, though the search may move their outermost anions. One slab of the electrode joins the film's top to the next image's bottom, which shorts the capacitor. The cell's area is 45.3 Å², each plane has 4 of the film's cations, and the electrodes are strained onto it. The alloy is one ordered arrangement, with the same composition in every layer, so its gap can differ from a random alloy's. Unless a change is named, the film starts stoichiometric, with each face ending in a whole plane of O, one for each outermost cation. Its polar axis is at about 55° to its normal. Polarisation is counted from the cubic fluorite's, with every O kept between its two planes of cations.", "method": "Plane-wave PAW DFT in VASP 6.6.1 at 520 eV, with 4 irreducible k-points, Gaussian smearing of 0.15 eV and no spin. For each face the learned potential PET-MAD proposed structures, from a basin-hopping search of the registry and the outermost atoms' places, at one orientation of the electrode. Where it found several low ones, they were ranked by three DFT steps each, in a film of 4 cation planes whose middle was held as in the bulk. The whole stack's atoms and its third cell vector were then relaxed in r²SCAN+rVV10, with PET-MAD proposing the steps. Every other method is a single point on that structure. In that relaxed stack PET-MAD tried 24 places for the atom. After three DFT steps its best starts had 0.00 eV and 0.28 eV over the one that was relaxed in r²SCAN+rVV10, as a neutral cell. The defect repeats every 45 Å² (2.2×10¹⁴ cm⁻²), with its nearest image 7.1 Å away. A defect can trade electrons with the electrodes, and a charged one is then a sheet of charge, which can cost more than a dilute one would. The O comes from O₂ at 0 K, with no zero-point energy or correction of the molecule's binding. Where atoms took each other's sites, the defect is given where it ended. The bands' shifts are those of the electrostatic potential at the cations. A barrier is the distance from the Fermi level to the film's band edge, extrapolated to its outermost cations along the straight line of the electrostatic potential at its middle's atoms, whose slope is the field. In a polar (001) fluorite that line is fitted with a tail from each face, which falls to 31% a plane, so its field is the one that the middle would have without the faces' distortions. r²SCAN+rVV10's edges are those of a crystal that repeats the film's middle, on a Γ-centred mesh and without spin–orbit coupling. A layer's offset is null where it lacks a fifth or more of the bulk's anions.", "known_errors": "These energies have no measured values to be checked against. Faces of nearly the same energy can have very different barriers, and the search can miss a lower one. Between HfO₂, Hf₀.₅Zr₀.₅O₂ and ZrO₂ on one electrode, beyond the usual shift between those films, 30% of the barriers differed by over 0.25 eV (14% of their mean), and the worst by 2.5 eV, which can reverse the change on switching. So such a difference may come from the face that was found, and not from the film or electrode.", "numerical_checks": "The relaxation took 6 DFT points, and left a largest force of 0.020 eV/Å. A single point with spin ended with no moment over 0.05 µB.", "doubts": ["Some of these results are doubtful; see the notes after them."], "the_film's_bulk": {"lattice": "stress-free", "atoms_in_its_cell": 12, "that_cell's_r²SCAN+rVV10_edges_A": [5.245, 5.035, 5.057], "angles_deg": [90.0, 90.0, 90.0], "gaps_eV": {"r²SCAN+rVV10": 4.59, "PBEsol": 4.03, "LDA": 3.97, "RPBE": 4.14, "TASK": 5.33, "HSE06": 5.75}, "the_polar_phase's_r²SCAN+rVV10_polarisation_across_the_film_uC_per_cm2": 31.9, "its_PBEsol_optical_permittivity": 5.31}, "the_electrodes": {"crystal": "hcp Ru", "face": "Ru(0001)", "r²SCAN+rVV10_bulk_a_b_c_A": [2.699, 2.699, 4.255], "principal_strains_to_fit_the_film_percent": [2.6, -0.1], "atomic_planes": 6, "atoms_in_its_first_plane": {"Ru": 7}}, "without_the_defect": {"outcome": "It stays polar, with 109% of the bulk's polarisation across its middle.", "r²SCAN+rVV10_barriers_at_the_bottom_and_top_eV": {"for_electrons": [1.82, 2.02], "for_holes": [2.77, 2.56]}, "r²SCAN+rVV10_upward_field_MV_per_cm": 1.4}, "r²SCAN+rVV10_surroundings": {"the_moved_or_added_atom": {"height_above_the_bottom_cation_plane_A": 0.91, "its_nearest_atoms_A": "Zr 2.07; Hf 2.08; Zr 2.09; O 2.45; O 2.46; O 2.56; O 2.57; O 2.61", "Bader_charge_e": -1.28}, "electrons_that_the_electrode's_own_atoms_gain_at_the_bottom_and_top_by_Bader": [-0.69, -0.08], "cation_planes_from_the_bottom": {"height_A": [0.0, 2.94, 5.88, 8.83, 11.79, 14.72], "cations'_offset_above_their_layer's_anions_A": [0.4, 0.15, 0.14, 0.15, 0.15, 0.19], "that_offset_in_the_bulk_A": [0.17, 0.17, 0.17, 0.17, 0.17, 0.17], "states_at_the_Fermi_level_per_eV_and_cation": [0.018, 0.00096, 6e-05, 0.00028, 0.0054, 0.11], "cations'_mean_Bader_charge_e": [2.61, 2.67, 2.67, 2.67, 2.67, 2.53], "that_offset_without_the_defect_A": [0.16, 0.19, 0.18, 0.18, 0.18, 0.23], "the_defect's_shift_of_the_bands_against_the_Fermi_level_eV": [0.3, 0.37, 0.42, 0.28, 0.16, 0.04]}}, "r²SCAN+rVV10_structure": {"formula": "O49Hf12Zr12Ru42", "cell_A": [[-3.486, 6.227, 0.0], [-7.27, 0.0, 0.0], [1.827, 1.084, 30.986]], "only_these_atoms_are_printed": "those within 4.5 Å of the defect", "atoms_x_y_z_A": "Ru -6.42 0.47 -3.11; Ru -5.89 3.03 -3.06; Ru -1.23 2.16 -2.98; O -5.33 1.64 -1.44; O -8.47 5.22 -1.22; O -8.15 1.96 -0.97; O -3.40 4.20 -0.78; O -5.33 5.71 -0.77; Hf -7.18 0.20 -0.13; Zr -5.18 3.26 0.02; Zr -7.15 6.16 0.02; Hf -8.96 3.47 0.08; O -6.96 4.14 0.47; O -3.38 1.94 0.52; O -6.35 1.79 0.91; O -9.11 5.47 1.02; O -0.76 0.18 1.66; O -4.57 3.60 2.00; O -8.94 3.10 2.15; O -6.78 6.17 2.20; Hf -3.41 1.96 2.76; Zr -7.13 1.90 2.84; Zr -8.56 5.15 3.02; Hf -5.11 5.21 3.13; O -5.35 1.01 3.13; O -6.83 3.93 3.49; O -1.61 1.11 3.81; O -3.14 4.93 3.86; O -6.74 2.00 5.14"}, "notes_on_the_results": {"doubts": ["Atoms near the defect ended up to 1.4 Å from their sites, so the energy includes their moving, and it may be spread over several sites.", "At one face or both, the electrode's atoms moved by a median of up to 0.4 Å against the film, so the energy includes its sliding or rearranging."]}, "run_times": ["r²SCAN+rVV10 relaxation of the film's bulk crystal in VASP (12 atoms): 830 s on 32 vCPUs (AMD EPYC).", "r²SCAN+rVV10, PBEsol, LDA, RPBE, TASK band edges of the film's bulk crystal in VASP (12 atoms): 117 s on 32 vCPUs (AMD EPYC).", "HSE06 band edges of the film's bulk crystal in VASP (12 atoms): 3,415 s on 32 vCPUs (AMD EPYC).", "r²SCAN+rVV10 Berry phases and PBEsol optical permittivity of the film's bulk crystal in VASP (12 atoms): 938 s on 32 vCPUs (AMD EPYC).", "r²SCAN+rVV10 relaxation of an electrode's bulk crystal in VASP (2 atoms): 217 s on 16 vCPUs (AMD EPYC).", "r²SCAN+rVV10 relaxation and single points of a molecule in VASP (2 atoms): 313 s on 16 vCPUs (AMD EPYC).", "search for an interface's structure with the learned potential PET-MAD, 2 runs (78 atoms): 348 to 415 s each on 32 vCPUs (AMD EPYC).", "first relaxation of a capacitor with the learned potential PET-MAD, 5 runs (90 to 114 atoms): 17 to 27 s each on 8 vCPUs (AMD EPYC, Intel Xeon).", "r²SCAN+rVV10 relaxation of a capacitor in VASP, with steps from PET-MAD, 8 runs (90 to 115 atoms): 1,007 to 3,395 s each on 32 vCPUs (AMD EPYC, Intel Xeon).", "search for a defect's site with the learned potential PET-MAD (114 atoms): 71 s on 32 vCPUs (Intel Xeon).", "r²SCAN+rVV10 single point of a capacitor in VASP, with Bader charges by critic2, 2 runs (114 to 115 atoms): 701 to 1,481 s each on 32 vCPUs (AMD EPYC, Intel Xeon).", "PBEsol, LDA, RPBE single points of a capacitor in VASP, 2 runs (114 to 115 atoms): 815 to 1,100 s each on 32 vCPUs (AMD EPYC).", "PBEsol single point of a capacitor in VASP, 2 runs (114 to 115 atoms): 930 to 1,480 s each on 32 vCPUs (AMD EPYC).", "r²SCAN+rVV10 single point of a capacitor with spin in VASP, 2 runs (114 to 115 atoms): 1,820 to 3,913 s each on 32 vCPUs (AMD EPYC, Intel Xeon).", "TASK single point of a capacitor in VASP (114 atoms): 727 s on 32 vCPUs (Intel Xeon).", "r²SCAN+rVV10 band edges and Berry phase of a crystal that repeats the film's middle in VASP (12 atoms): 73 s on 32 vCPUs (AMD EPYC)."]}